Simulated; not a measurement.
{"material": "a (110) superlattice of perovskite SrTiO₃ and SrHfO₃, with 1 and 1 planes of cations in turn, stress-free", "wanted": "its energy against competing phases", "series": ["a (110) superlattice of perovskite SrTiO₃ and another oxide, with 1 and 1 planes of cations in turn, stress-free: that oxide changes", "a (hkl) superlattice of perovskite SrTiO₃ and SrHfO₃, with 1 and 1 planes of cations in turn, stress-free: the layers' plane changes", "a (110) superlattice of perovskite SrTiO₃ and SrHfO₃, stress-free: the number of planes of each changes"], "method": "Plane-wave PAW DFT in VASP 6.6.1 (a patched build, r10), at 0 K and without spin, in a neutral periodic cell, Sr₈Ti₄Hf₄O₂₄. It has a cutoff of 600 eV, mostly the GW potentials, a correction for Pulay stress, and 8 k-points, moved a quarter of a step off Γ. The learned potential PET-MAD searched for distortions from 34 shaken starts, and PBEsol relaxed its lowest 3 minima and went on from the lowest. Each functional relaxed the atoms and the lattice itself, and went on downhill wherever a vibration at Γ was unstable, alone or with a strain, whose stiffness was taken from the learned potential. So only distortions with this cell's period were tried. Each other phase has its own search and relaxations, in a cell and on a k-mesh of its own. HSE06's energies are for the r²SCAN+rVV10 structures, as PBEsol's on a fine k-mesh plus the hybrid's change from it on a coarse one.", "definitions": "A formula unit is that of the undoped host, SrTiO₃, with its share of any added or missing atoms. Energies have no zero-point or thermal part, and no surfaces. A cell's framework is the bonds of the cations on Ti's sites, up to 1.3 times each one's mean length. The cell counts as its phase while it keeps most of the ideal framework's bonds, gains few others, and keeps roughly its shape, so it may be tilted, distorted, or rebuilt around a dopant. Coordinations are Hoppe's effective ones. Other compounds of these elements, which weren't tried, may lie lower.", "known_errors": ["These energies have no check against measurements for such oxides.", "No superlattice has a check against measurements.", "In four cases, finer k-meshes moved these energies by up to 1.5 meV per formula unit (6% of that difference), and HSE06's by up to 4 meV (1% of that one).", "The learned potential slightly favours polar forms. Of the first 135 cells that were searched again from another seed, two ended lower, by 1 and 4 meV per formula unit. "], "a_formula_unit_could_split_into": {"perovskite SrTiO₃": 0.5, "perovskite SrHfO₃": 0.5}, "its energy over the compounds into which it could split, in meV per formula unit": {"r²SCAN+rVV10": 86.1, "PBEsol": 83.3, "LDA": 100.6, "HSE06": 76.3, "methods_agree_on_the_sign": "yes"}, "each_phase_in_r²SCAN+rVV10": {"perovskite": {"space_group": "P2_1", "a_b_c_A": [3.981, 3.977, 4.045], "volume_per_formula_unit_A3": 64.05, "mean_bond_A_and_coordination": {"Sr": [2.726, 9.7], "Hf": [2.061, 6.0], "Ti": [1.936, 5.3]}, "framework's_bonds": {"ideal": 48, "lost": 0, "new": 0}, "largest_shift_from_an_ideal_site_A": 0.33, "HSE06_gap_eV": 4.46}, "perovskite SrTiO₃": {"space_group": "Cc", "a_b_c_A": [3.899, 3.899, 3.894], "volume_per_formula_unit_A3": 59.2, "mean_bond_A_and_coordination": {"Sr": [2.743, 11.7], "Ti": [1.949, 5.9]}, "framework's_bonds": {"ideal": 24, "lost": 0, "new": 0}, "largest_shift_from_an_ideal_site_A": 0.13, "HSE06_gap_eV": 3.49}, "perovskite SrHfO₃": {"space_group": "Pnma", "a_b_c_A": [4.078, 4.078, 4.071], "volume_per_formula_unit_A3": 67.69, "mean_bond_A_and_coordination": {"Sr": [2.687, 8.2], "Hf": [2.078, 6.0]}, "framework's_bonds": {"ideal": 24, "lost": 0, "new": 0}, "largest_shift_from_an_ideal_site_A": 0.41, "HSE06_gap_eV": 5.86}}, "run_times": ["a search with the learned potential PET-MAD, 3 runs (20 to 40 atoms): 61 to 266 s each on 16 vCPUs (AMD EPYC).", "PBEsol relaxation in VASP, 4 runs (40 atoms): 311 to 526 s each on 32 vCPUs (AMD EPYC, Intel Xeon).", "PBEsol forces on displaced atoms in VASP, 4 runs (40 atoms): 1,113 to 3,805 s each on 32 vCPUs (AMD EPYC, Intel Xeon).", "r²SCAN+rVV10 relaxation in VASP (40 atoms): 1,325 s on 32 vCPUs (AMD EPYC).", "PBEsol permittivity and Born charges by perturbation theory in VASP, 2 runs (40 atoms): 1,902 to 2,085 s each on 32 vCPUs (AMD EPYC).", "r²SCAN+rVV10 forces on displaced atoms in VASP, 5 runs (40 atoms): 1,001 to 1,666 s each on 32 vCPUs (AMD EPYC).", "r²SCAN+rVV10 relaxation under constant forces in VASP, 2 runs (40 atoms): 651 to 1,493 s each on 32 vCPUs (AMD EPYC).", "r²SCAN+rVV10 levels on a fine mesh in VASP (40 atoms): 665 s on 32 vCPUs (Intel Xeon).", "PBEsol relaxation under constant forces in VASP (40 atoms): 514 s on 32 vCPUs (AMD EPYC).", "PBEsol levels on a fine mesh in VASP, 2 runs (40 atoms): 668 to 819 s each on 32 vCPUs (AMD EPYC).", "LDA relaxation in VASP (40 atoms): 307 s on 32 vCPUs (Intel Xeon).", "LDA forces on displaced atoms in VASP, 3 runs (40 atoms): 291 to 1,874 s each on 32 vCPUs (AMD EPYC).", "LDA permittivity and Born charges by perturbation theory in VASP (40 atoms): 1,676 s on 32 vCPUs (AMD EPYC).", "LDA relaxation under constant forces in VASP (40 atoms): 380 s on 32 vCPUs (AMD EPYC).", "LDA levels on a fine mesh in VASP (40 atoms): 811 s on 32 vCPUs (AMD EPYC).", "HSE06 single point in VASP, 3 runs (20 to 40 atoms): 371 to 1,622 s each on 32 vCPUs (AMD EPYC).", "dielectric-dependent hybrid single point in VASP (40 atoms): 1,426 s on 32 vCPUs (Intel Xeon).", "PBEsol relaxation in VASP, 4 runs (20 atoms): 121 to 316 s each on 16 vCPUs (AMD EPYC, Intel Xeon).", "PBEsol forces on displaced atoms in VASP, 4 runs (20 atoms): 451 to 1,289 s each on 16 vCPUs (AMD EPYC, Intel Xeon).", "r²SCAN+rVV10 relaxation in VASP, 3 runs (20 atoms): 293 to 1,237 s each on 16 vCPUs (AMD EPYC).", "PBEsol permittivity and Born charges by perturbation theory in VASP, 2 runs (20 atoms): 544 to 1,308 s each on 16 vCPUs (AMD EPYC).", "r²SCAN+rVV10 forces on displaced atoms in VASP, 5 runs (20 atoms): 593 to 840 s each on 16 vCPUs (AMD EPYC).", "LDA relaxation in VASP, 2 runs (20 atoms): 301 to 856 s each on 16 vCPUs (AMD EPYC).", "LDA forces on displaced atoms in VASP, 5 runs (20 atoms): 120 to 584 s each on 16 vCPUs (AMD EPYC).", "PBEsol levels on a fine mesh in VASP, 2 runs (20 atoms): 176 to 229 s each on 16 vCPUs (AMD EPYC)."]}